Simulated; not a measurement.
{"material": "I4/mcm Fe₂B(001) on I4₁/a ZrGeO₄(001)", "family": "metals on semiconductors and insulators", "design": {"substrate": "ZrGeO4", "film": "Fe2B", "fit": 1}, "method": "One abrupt interface between two stoichiometric slabs in vacuum, at 0 K, with the film strained to the substrate. Indices are on the axes of each space group's standard setting. Each crystal was relaxed beforehand in r²SCAN+rVV10 in VASP. The learned potential PET-MAD ranked its faces and endings, and with D3 chose the arrangement, and but for magnetic metals and some other magnets set the film's thinning and inner displacements and each slab's far face, which DFT holds as they are. r²SCAN+rVV10 in our DFT code (PAW, 480 eV, dipole correction) relaxed up to 6 Å on each side of the interface, and the same atoms of each slab alone, for up to three pairs of endings. The values are those of the pair with the highest work of separation less the cost of its two cuts, which is the potential's less what the bare slabs gain in DFT. Band edges are those of the unstrained bulk crystals in HSE06, plus any spin–orbit shift from r²SCAN in VASP, lined up by the atoms' potentials in each slab's middle, and followed to the interface along any field there.", "check_against_measurements": {"summary": "The barriers were compared with published measurements on 249 pairs, whatever face was measured and with a pair's two barriers related by its measured gap, and were 0.45 eV off for electrons and 0.53 for holes (root mean square), with the largest misses on wide gaps. Their differences between two substrates under one metal beat predicting none, though for electrons only narrowly without the gaps of over 5 eV, but those between two metals on one substrate didn't: they were 0.44 eV off against 0.38, though 70% of those measured at 0.2 eV or more had the right sign. The works were compared with those of 62 pairs, mostly from liquid drops on ceramics or glass and then raised by 28% (the median by which the solid metals' calculated surface energies exceed their liquids' measured surface tensions), and were 0.76 J/m² too high on average, most of all on nitrides, SiC and diamond, and their differences were worse than predicting none (1.04 against 0.54 J/m²). The dipole is unchecked. Where two metals' barriers were calculated to differ by 0.65 eV or more, the measured difference was typically a third of that, so a ranking of metals is the calculation's, and may not hold in real contacts. The 25 electron barriers that were calculated at 0.6 eV or less, with 1.5 eV or more for holes, were 0.5 eV too low on average. About a fifth of the library was added after this comparison: most of its magnets, ordered alloys and semimetals, every crystal of over 24 atoms, and those with Pr, Nd or a noble gas. Eleven electron barriers with those metals, seven of them Cr's, were then 0.77 eV off, or 0.43 without Cr on BN, which was 2.2 eV too low. Three more were stopped unfinished.", "properties": {"electron barrier": {"bar": "missed, with an error in a change of substrate of 0.63 eV, against a bar of 0.40 and 1.31 for predicting no change", "least_change_taken_as_resolved": "0.65 eV"}, "hole barrier": {"bar": "missed, with an error in a change of substrate of 0.80 eV, against a bar of 0.40 and 1.71 for predicting no change", "least_change_taken_as_resolved": "0.8 eV"}}, "failed": {"a barrier's change between two metals on one substrate": "an error of 0.44 eV, against a bar of 0.40 and 0.38 for predicting no change", "work of separation": "an error in a change of 1.04 J/m², against a bar of 0.45 and 0.54 for predicting no change"}}, "known_limit": "Against measurements of liquid metals on crystals with a gap, this method's works of separation did worse than predicting no change. They are those of ideal, clean faces, and can be many times the measured ones, above all on diamond, SiC and nitrides. Our DFT code often warns that a k-mesh, which is shifted off Γ, lacks the crystal's symmetry. For 107 bulk crystals with that warning, the HSE06 gaps were within 0.1 eV of VASP's. Its effect on the slabs is untested.", "warnings": ["Nothing tests how far the two crystals would react in time, or whether this interface could be grown. Other faces, endings or oxygen contents can give very different values."], "caution": "Some of these results are doubtful; see the notes after them.", "substrate": {"formula": "ZrGeO4", "space_group": "I4_1/a", "lattice_lengths_A": [4.869, 4.869, 10.553], "face": "(001)", "cells_in_the_ending": 1, "outer_planes_before_relaxing": "O₂, ZrGe at 0.9 Å, O₂ at 1.7 Å, O₂ at 2.6 Å", "on_the_relaxed_bare_face": "each element's outermost atom lies at a depth of 0.0 Å for O, 0.7 Å for Ge and 1.0 Å for Zr", "hse06_gap_eV": 5.82, "r2scan_rvv10_gap_without_spin_orbit_coupling_eV": 4.63, "spin_orbit_coupling_included": true, "bare_ionisation_energy_eV": 8.82, "bare_electron_affinity_eV": 3.0}, "film": {"formula": "Fe2B", "space_group": "I4/mcm", "lattice_lengths_A": [5.081, 5.081, 4.226], "face": "(001)", "cells_in_the_ending": 1, "outer_planes_before_relaxing": "Fe₄, B₂ at 1.1 Å, Fe₄ at 2.1 Å", "on_the_relaxed_bare_face": "each element's outermost atom lies at a depth of 0.0 Å for Fe and 1.1 Å for B", "note": "The lattice lengths are the unstrained crystal's, and the bare levels the strained film's.", "bare_work_function_eV": 5.12}, "fit": "1 cell of Fe₂B(001) on 1 of ZrGeO₄(001), with [100] along [100], in 23.7 Å² and 78 atoms; the film is strained by −4.2% and −4.2% in the plane and +4.6% along its normal", "values": {"electron_barrier_eV": 1.94, "hole_barrier_eV": 3.88, "work_of_separation_J_per_m2": 2.03, "shortest_distance_across_A": 1.91, "interface_dipole_eV": 0.18}, "standard_errors": {"work_of_separation_J_per_m2": 0.37, "electron_barrier_eV": 0.74, "hole_barrier_eV": 0.74, "interface_dipole_eV": 0.84, "shortest_distance_across_A": 0.21}, "definitions": {"electron_barrier_eV": "The substrate's conduction edge less the Fermi level.", "hole_barrier_eV": "The Fermi level less the substrate's valence edge.", "work_of_separation_J_per_m2": "The energy to part the interface into two relaxed slabs, with the film still strained.", "shortest_distance_across_A": "The shortest distance between an atom of the substrate and one of the film.", "interface_dipole_eV": "How far joining raises the film's levels against the substrate's, from where a common vacuum level puts them.", "standard_errors": "Rough allowances for tied endings, a field in a slab, charge in r²SCAN's bands or a semimetal's gap on the k-mesh. They aren't statistical, and leave out the method's own error."}, "search": ["the learned potential PET-MAD, with D3's dispersion, relaxed 32 placings of 3 pairs of endings, and has a work of separation of 3.32 J/m² for this one", "ZrGeO₄ ends, before relaxing and in one cell of its face, in O₂, ZrGe at 0.9 Å, O₂ at 1.7 Å, O₂ at 2.6 Å", "Fe₂B ends, before relaxing and in one cell of its face, in Fe₄, B₂ at 1.1 Å, Fe₄ at 2.1 Å", "the potential has no spin, and was given Cr in place of Fe", "in the search, ferromagnetic Fe₂B kept its bulk's structure throughout"], "other_endings": ["in the same DFT with Fe₂B ending in B₂, Fe₄ at 1.1 Å, B₂ at 2.1 Å, which ranks 0.01 J/m² behind: electron barrier 0.46 eV, hole barrier 5.36 eV, dipole +1.86 eV and work of separation 1.28 J/m², with a bare work function of 5.31 eV for Fe₂B and B–O nearest across (its joined cell's furthest atom, of B, moved 0.18 Å)", "in the same DFT with Fe₂B ending in B, Fe₄ at 1.1 Å, B₂ at 2.1 Å (the cut goes through a plane of B₂, and leaves it partly filled, with B), which ranks 0.33 J/m² behind: electron barrier 1.79 eV, hole barrier 4.03 eV, dipole +0.56 eV and work of separation 1.27 J/m², with a bare work function of 5.35 eV for Fe₂B and B–O nearest across (its joined cell's furthest atom, of O, moved 1.58 Å; less sure, for a rearranged joined cell and the start of a reaction or of mixing)", "another pair of endings ties with the first, in this ranking or in the potential's alone, so its values could have come first"], "bonding": "shortest distance across 1.91 Å (Fe–O, the film's atom first); contacts within 1.17 times their covalent radii and 0.7 Å of both atoms' shortest: Fe–O 21.1 per nm² at 1.91–2.27 Å, Fe–Ge 4.2 per nm² at 2.62 Å", "structure": {"cell_A": [[4.869, 0.0, 0.0], [0.0, 4.869, 0.0], [0.0, 0.0, 44.8]], "symbols": "O O Zr Ge O O O O Zr Ge O O O O Zr Ge O O O O Zr Ge O O O O Zr Ge O O O O Zr Ge O O O O Zr Ge O O B B Fe Fe Fe Fe B B Fe Fe Fe Fe B B Fe Fe Fe Fe B B Fe Fe Fe Fe B B Fe Fe Fe Fe B B Fe Fe Fe Fe", "substrate_atoms": 42, "positions_from_the_learned_potential_A": [[3.82, 3.63, 6.69], [1.04, 1.23, 6.69], [2.43, 2.43, 7.65], [4.87, 4.87, 7.42], [3.62, 0.88, 8.36], [1.25, 3.98, 8.36], [1.32, 1.59, 9.39], [3.55, 3.28, 9.39], [2.43, 4.87, 10.2], [4.87, 2.43, 10.21], [0.84, 3.74, 11.06], [4.03, 1.13, 11.06], [1.59, 1.14, 11.99], [3.27, 3.73, 11.99], [0.0, 0.0, 12.85], [2.43, 2.43, 12.85], [1.14, 3.27, 13.72], [3.73, 1.59, 13.72], [3.73, 4.03, 14.62], [1.14, 0.84, 14.62], [0.0, 2.43, 15.49], [2.43, 0.0, 15.49], [3.27, 1.3, 16.36], [1.59, 3.57, 16.36], [4.03, 3.57, 17.26], [0.84, 1.3, 17.26], [2.43, 2.43, 18.13], [0.0, 0.0, 18.13], [3.57, 0.84, 19.0], [1.3, 4.03, 19.0], [1.31, 1.6, 19.93], [3.57, 3.29, 19.89], [2.45, 4.86, 20.74], [4.87, 2.45, 20.74], [0.82, 3.74, 21.63], [4.01, 1.17, 21.62], [1.56, 1.27, 22.64], [3.23, 3.71, 22.49], [4.86, 0.04, 23.22], [2.4, 2.54, 23.64], [4.65, 3.34, 24.67], [3.57, 1.12, 24.4], [1.55, 2.61, 38.11], [3.99, 0.17, 38.11], [4.8, 3.42, 37.01], [3.17, 1.79, 37.01], [0.74, 0.99, 37.01], [2.37, 4.23, 37.01], [3.99, 0.17, 35.9], [1.55, 2.61, 35.9], [2.37, 0.99, 34.8], [0.74, 4.23, 34.8], [3.17, 3.42, 34.8], [4.8, 1.79, 34.8], [1.55, 2.61, 33.69], [3.99, 0.17, 33.69], [4.8, 3.42, 32.59], [3.17, 1.79, 32.59], [0.74, 0.99, 32.59], [2.37, 4.23, 32.59], [3.99, 0.17, 31.48], [1.55, 2.61, 31.48], [2.37, 0.99, 30.38], [0.74, 4.23, 30.38], [3.17, 3.42, 30.38], [4.8, 1.79, 30.38], [1.55, 2.61, 29.27], [3.99, 0.17, 29.27], [4.8, 3.42, 28.17], [3.17, 1.79, 28.17], [0.74, 0.99, 28.17], [2.37, 4.23, 28.17], [3.99, 0.17, 27.06], [1.55, 2.61, 27.06], [2.37, 0.99, 25.96], [0.74, 4.23, 25.96], [3.17, 3.42, 25.96], [4.8, 1.79, 25.96]], "relaxed_positions_A": [[3.82, 3.63, 6.69], [1.04, 1.23, 6.69], [2.43, 2.43, 7.65], [4.87, 4.87, 7.42], [3.62, 0.88, 8.36], [1.25, 3.98, 8.36], [1.32, 1.59, 9.39], [3.55, 3.28, 9.39], [2.43, 4.87, 10.2], [4.87, 2.43, 10.21], [0.84, 3.74, 11.06], [4.03, 1.13, 11.06], [1.59, 1.14, 11.99], [3.27, 3.73, 11.99], [0.0, 0.0, 12.85], [2.43, 2.43, 12.85], [1.14, 3.27, 13.72], [3.73, 1.59, 13.72], [3.73, 4.03, 14.62], [1.14, 0.84, 14.62], [0.0, 2.43, 15.49], [2.43, 0.0, 15.49], [3.27, 1.3, 16.36], [1.59, 3.57, 16.36], [4.03, 3.57, 17.26], [0.84, 1.3, 17.26], [2.43, 2.43, 18.13], [0.0, 0.0, 18.13], [3.57, 0.84, 19.0], [1.3, 4.03, 19.0], [1.31, 1.59, 19.91], [3.58, 3.29, 19.89], [2.44, 4.86, 20.79], [4.87, 2.45, 20.73], [0.85, 3.7, 21.64], [4.04, 1.14, 21.57], [1.65, 1.13, 22.62], [3.27, 3.7, 22.56], [4.84, 0.06, 23.23], [2.41, 2.48, 23.67], [4.66, 3.87, 24.95], [3.83, 1.47, 24.32], [1.6, 3.09, 38.28], [4.03, 0.66, 38.28], [4.84, 3.91, 37.17], [3.22, 2.28, 37.17], [0.78, 1.47, 37.17], [2.41, 4.71, 37.17], [4.03, 0.66, 36.07], [1.6, 3.09, 36.07], [2.41, 1.47, 34.96], [0.78, 4.71, 34.96], [3.22, 3.91, 34.96], [4.84, 2.28, 34.96], [1.6, 3.09, 33.86], [4.03, 0.66, 33.86], [4.84, 3.91, 32.75], [3.22, 2.28, 32.75], [0.78, 1.47, 32.75], [2.41, 4.71, 32.75], [4.03, 0.66, 31.65], [1.6, 3.09, 31.65], [2.41, 1.48, 30.56], [0.79, 4.71, 30.57], [3.21, 3.91, 30.56], [4.85, 2.28, 30.56], [1.6, 3.09, 29.46], [4.04, 0.66, 29.49], [4.83, 3.9, 28.41], [3.22, 2.27, 28.37], [0.77, 1.48, 28.36], [2.41, 4.73, 28.38], [4.03, 0.67, 27.33], [1.6, 3.08, 27.37], [2.47, 1.57, 26.14], [0.83, 4.71, 26.31], [3.16, 3.95, 26.22], [4.95, 2.21, 26.06]], "largest_force_eV_per_A": 0.04}, "notes_on_the_results": {"warnings": ["The joined cell has rearranged, moving an atom of O in ZrGeO₄ by 1.6 Å, and another search could end elsewhere.", "The crystals have begun to react or mix, and the values include that. These atoms have lost at least half of their shortest bonds to their own crystal, and are bonded to the other: 1 O of ZrGeO₄ (from Ge to Fe)."]}, "run_times": ["structure search with the learned potential PET-MAD and D3 (78 atoms): 326 s on 16 vCPUs (Intel Xeon).", "r²SCAN+rVV10 potentials and edges of a bulk crystal in our DFT code (12 atoms): 6 s on 16 vCPUs (AMD EPYC).", "HSE06 band edges of a bulk crystal in our DFT code (12 atoms): 14 s on 16 vCPUs (AMD EPYC).", "r²SCAN+rVV10 relaxation of a slab in our DFT code, 7 runs (36 to 78 atoms): 33 to 1,093 s each on 16 vCPUs (AMD EPYC).", "r²SCAN+rVV10 single point of a slab in our DFT code, 7 runs (36 to 78 atoms): 32 to 553 s each on 16 vCPUs (AMD EPYC)."]}